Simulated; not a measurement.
{"property": "nucleation of a metal on a surface: a small cluster, flat against heaped", "metal": "Au", "atoms": 4, "substrate": "Ag(111)", "series": ["Au clusters on Ag(111), by the number of atoms", "Clusters of 4 atoms on Ag(111), by the metal", "Clusters of 4 Au atoms, by the substrate"], "slab": "The slab was cut from the bulk crystal, and its lowest 32 atoms are held. Its cell has 64 atoms.", "method": "Plane-wave PAW DFT, with a dipole correction, a 3×3 k-mesh and 0.15 eV of Gaussian smearing, from which the energies are extrapolated to none. r²SCAN+rVV10 (cutoff 450 eV) chose the structures. RPBE (420 eV) and PBEsol (420 eV) relaxed those again wherever they give a value, with no wider search. Each of these has its own lattice constant. In the DFT code each final energy had a search for lower electronic states with collinear spins, which doesn't try every magnetic order. There is no spin–orbit, zero-point or thermal term, and no vibrations were calculated. The free atom is in each method's lowest state, which needn't be the real atom's.", "search": "The learned potentials PET-MAD-S v1.6.0 and PET-OMat-S v1.0.0 (with D3) relaxed 200 random, grown and altered starts, and any that split or came within 4.3 Å of its periodic image was dropped. r²SCAN+rVV10 at 450 eV on a 2×2 k-mesh shifted off Γ began to relax 16 of their low structures, and went on with 8, of which 4 had the full settings. A potential also chose some of the relaxations' steps, but every structure here ends on DFT's own forces (at most 0.06 eV/Å, or 0.08 in the other relaxed methods).", "definitions": "A cluster is heaped if an atom sits on top of others, or stands over 1.2 Å above one and clearly further from the slab, so an upright one counts. Any other is called flat, and can be tilted, puckered or even three-dimensional. Either may be a saddle. One under which a bond of the slab has parted counts apart, as reacted. Reactions, alloying and defects weren't searched for. But for their difference, the energies are of the lower of flat and heaped, and a positive binding is a gain.", "known_errors": "This method missed our own marks against measurements. In r²SCAN+rVV10, dimers' binding on metals had a median error of 47% (0.09 eV; always guessing the measured median gives 34%), too strong in 6 of 14, with the right sign in 10 of 11 changes over 0.1 eV. Lone atoms' binding, nearly all on metals, had a median error of 26% (0.53 eV; always guessing the measured median gives 15%), too strong in 21 of 26, with the right sign in 48 of 62 changes over 0.1 eV. Whether the flat cluster of six is the lower gave the observed wetting in 50 of 59 pairs, and wrongly said 'wets' in 9 and 'does not wet' in 0, while guessing that metals alone are wetted gets 50. No nitride, silica or passivated face was among these. A search of twice the effort from another seed, on 25 random pairs of this sort, ended over 0.1 eV lower for 8 of 129 structures and as much higher for 1 (by at most 1.2 eV, or 11% of that one's binding against free atoms). It found 6 forms that the first hadn't, and missed 3. With a denser mesh (and a metal one layer thicker) or a wider sheet, the binding per atom of 12 clusters of four against free atoms moved by at most 0.09 eV (2%). Heaped less flat moved by at most 0.11 eV (10% of its mean size), but for one case whose new search missed the lowest heap, by 2.0 eV.", "doubts": ["Some of these results are doubtful; see the notes after them."], "energies_eV": {"heaped less flat, for the whole cluster (positive if flat is lower)": {"r²SCAN+rVV10": 0.53, "RPBE": 0.16, "PBEsol": 0.45}, "binding per atom, against lone adatoms": {"r²SCAN+rVV10": 0.21, "RPBE": 0.06, "PBEsol": 0.23}, "binding of the last atom, against a lone adatom": {"r²SCAN+rVV10": 0.33, "RPBE": 0.01, "PBEsol": 0.37}, "energy per atom over the bulk metal": {"r²SCAN+rVV10": 0.51, "RPBE": 0.27, "PBEsol": 0.52}, "binding per atom, against free atoms": {"r²SCAN+rVV10": 3.31, "RPBE": 2.19, "PBEsol": 3.21}, "binding against two clusters, of 2 and 2 atoms": {"r²SCAN+rVV10": 0.57, "RPBE": 0.21, "PBEsol": 0.6}}, "agreement_on_the_sign": {"heaped less flat, for the whole cluster (positive if flat is lower)": "all 3 methods agree", "binding per atom, against lone adatoms": "all 3 methods agree"}, "structures_in_r²SCAN+rVV10": {"surface_cell_ang": [[11.53, 0.0], [5.77, 9.99]], "flat": {"shape": "planar", "raised_atoms": 0, "distances_between_neighbours_ang": [2.79, 2.79, 2.79, 2.79, 2.85], "each_atom's_nearest_in_the_slab_ang": ["Ag 2.74, Ag 2.74, Ag 2.74", "Ag 2.75, Ag 2.78, Ag 2.83", "Ag 2.74, Ag 2.78, Ag 2.82", "Ag 2.74, Ag 2.74, Ag 2.74"], "heights_over_the_clean_slab's_highest_atom_but_H_ang": [2.11, 2.15, 2.15, 2.11], "largest_move_of_a_slab_atom_but_H_ang": 0.14, "bader_charge_e": -0.8, "atoms'_Hirshfeld_moments_muB": [0.0, 0.0, 0.0, 0.0], "moment_of_the_cell_muB": 0.0, "work_function_eV": 4.74, "binding_within_the_cluster_lifted_off_and_frozen_eV": 6.37, "binding_of_that_frozen_cluster_to_the_slab_eV": 6.87, "distance_to_its_periodic_image_ang": 7.8, "atoms_from_its_middle_ang": ["Au 2.08 -1.20 -0.02", "Au 0.71 1.24 0.02", "Au -0.72 -1.23 0.02", "Au -2.07 1.20 -0.02"], "nearest_slab_atoms_ang": ["Ag -0.73 0.42 -2.27", "Ag -2.19 2.97 -2.10", "Ag -3.67 0.41 -2.10", "Ag 0.70 -2.17 -2.18", "Ag 2.23 0.48 -2.18", "Ag 3.63 -2.10 -2.09", "Ag -2.22 -2.12 -2.10", "Ag 0.72 2.98 -2.10"]}, "heaped": {"shape": "three-dimensional", "raised_atoms": 1, "distances_between_neighbours_ang": [2.69, 2.69, 2.69, 2.93, 2.93, 2.94], "each_atom's_nearest_in_the_slab_ang": ["Ag 2.71, Ag 2.71, Ag 2.79", "Ag 2.71, Ag 2.71, Ag 2.80", "Ag 4.31", "Ag 2.71, Ag 2.71, Ag 2.80"], "heights_over_the_clean_slab's_highest_atom_but_H_ang": [2.11, 2.11, 4.2, 2.11], "largest_move_of_a_slab_atom_but_H_ang": 0.11, "bader_charge_e": -0.7, "atoms'_Hirshfeld_moments_muB": [0.0, 0.0, 0.0, 0.0], "moment_of_the_cell_muB": 0.0, "work_function_eV": 4.83, "binding_within_the_cluster_lifted_off_and_frozen_eV": 5.56, "binding_of_that_frozen_cluster_to_the_slab_eV": 7.15, "distance_to_its_periodic_image_ang": 8.6, "atoms_from_its_middle_ang": ["Au 1.46 0.84 -0.52", "Au 0.00 -1.69 -0.52", "Au 0.00 0.00 1.57", "Au -1.46 0.85 -0.52"], "nearest_slab_atoms_ang": ["Ag -1.46 2.55 -2.63", "Ag -1.47 -2.54 -2.63", "Ag 1.48 -2.54 -2.63", "Ag -2.94 -0.01 -2.63", "Ag 2.94 -0.01 -2.63", "Ag 1.47 2.55 -2.63", "Ag 0.00 0.00 -2.75"]}}, "lone_adatom": {"binding_against_the_free_atom_eV": {"r²SCAN+rVV10": 3.1, "RPBE": 2.13, "PBEsol": 2.98}, "in_r²SCAN+rVV10": {"each_atom's_nearest_in_the_slab_ang": ["Ag 2.69, Ag 2.69, Ag 2.69"], "heights_over_the_clean_slab's_highest_atom_but_H_ang": [2.05], "largest_move_of_a_slab_atom_but_H_ang": 0.07, "bader_charge_e": -0.31, "atoms'_Hirshfeld_moments_muB": [0.0], "moment_of_the_cell_muB": 0.0, "work_function_eV": 4.52}}, "free_atom's_unpaired_electrons": {"r²SCAN+rVV10": 1.0, "RPBE": 1.0, "PBEsol": 1.0}, "bulk_metal_cohesive_energy_eV": {"r²SCAN+rVV10": 3.82, "RPBE": 2.46, "PBEsol": 3.73}, "clean_slab_in_r²SCAN+rVV10": {"work_function_eV": 4.53}, "other_runs": "Those of the lone adatom, the clean slab and the other references are in this pair's record of two atoms, and each smaller cluster's in its own.", "notes_on_the_results": {"doubts": ["With 4 Au a learned potential gave a lower structure that came too near its periodic image, such as an endless chain, so a larger cell may hold a lower and longer shape."]}, "run_times": ["search for a cluster's structures on the learned potential PET-MAD-S v1.6.0 (68 atoms): 421 s on 8 vCPUs (AMD EPYC).", "search for a cluster's structures on the learned potential PET-OMat-S v1.0.0 (68 atoms): 223 s on 8 vCPUs (AMD EPYC).", "r²SCAN+rVV10 points of a first look at a cluster (first steps chosen on PET-MAD-S v1.6.0, corrected to them), in the DFT code, 8 runs (68 atoms): 102 to 249 s each on 8 vCPUs (AMD EPYC, AMD EPYC 9755, Intel Xeon).", "r²SCAN+rVV10 points of a first look at a cluster (first steps chosen on PET-OMat-S v1.0.0, corrected to them), in the DFT code, 8 runs (68 atoms): 102 to 236 s each on 8 vCPUs (AMD EPYC, AMD EPYC 9755, Intel Xeon).", "r²SCAN+rVV10 points that relax a cluster, with the search for lower states (first steps chosen on PET-OMat-S v1.0.0, corrected to them), in the DFT code, 3 runs (68 atoms): 573 to 1,532 s each on 16 vCPUs (AMD EPYC 9755, Intel Xeon).", "r²SCAN+rVV10 points that relax a cluster, with the search for lower states (first steps chosen on PET-MAD-S v1.6.0, corrected to them), in the DFT code (68 atoms): 1,747 s on 16 vCPUs (Intel Xeon).", "RPBE points that relax a cluster, with the search for lower states (first steps chosen on PET-OMat-S v1.0.0, corrected to them), in the DFT code (68 atoms): 428 s on 16 vCPUs (Intel Xeon 6975P-C).", "PBEsol points that relax a cluster, with the search for lower states (first steps chosen on PET-OMat-S v1.0.0, corrected to them), in the DFT code (68 atoms): 288 s on 16 vCPUs (Intel Xeon 6975P-C).", "r²SCAN+rVV10 single points of a cluster lifted off its slab, with the search for lower states, in the DFT code, 2 runs (4 atoms): 145 to 259 s each on 8 vCPUs (AMD EPYC 9755, Intel Xeon).", "RPBE points that relax a cluster, with the search for lower states (first steps chosen on PET-MAD-S v1.6.0, corrected to them), in the DFT code (68 atoms): 471 s on 16 vCPUs (AMD EPYC 9755).", "PBEsol points that relax a cluster, with the search for lower states (first steps chosen on PET-MAD-S v1.6.0, corrected to them), in the DFT code (68 atoms): 407 s on 16 vCPUs (Intel Xeon 6975P-C)."]}